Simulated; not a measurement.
{"property": "how strain changes a point defect's energies", "host": "silicon", "formula": "Si", "defect": "Zn on a site of Si paired with an interstitial Li", "symbol": "Zn_Si–Li_i", "method": "Plane-wave PAW DFT, in a supercell of 256 sites with one k-point away from Γ, Gaussian smearing of 0.01 eV and no symmetry, at 0 K and without vibrations, dispersion or spin–orbit coupling. Each charge starts from its own lowest site, structure and spin, which a search of many sites, rebonded shapes and random moves had found in r²SCAN and HSE06, without strain and with an older build. HSE06 relaxed the atoms to 0.005 eV/Å without strain, and to 0.01 at each strain of the series. DD-r²SCAN and r²SCAN each moved the atoms again, without strain. Each method has its own lattice and elastic constants, and its cutoff's middle is 390 eV in HSE06, 450 eV in DD-r²SCAN and 450 eV in r²SCAN. DD-r²SCAN is a dielectric-dependent global hybrid on r²SCAN, whose 8.5% of exact exchange is the inverse of r²SCAN's optical permittivity. G₀W₀ gives only the slope of the host's gap, on r²SCAN's orbitals and lattice and among 6×6×6 k-points, and warned that its gap or screening isn't converged. Each relaxed cell was searched for lower electronic states, with an open shell's net spin held. A strained one starts from the unstrained structure and magnetic order, so another form may come lower under strain. Dipoles come from the stress less the perfect supercell's, averaged over the defect's own symmetry. Charged formation energies have Kumagai and Oba's correction, with r²SCAN's static permittivity and its slope in the strain. Their dipoles take the band edge's own slope, in place of the program's estimated offset.", "known_error": "Against measurements, and as a share of their mean size, HSE06 missed the volumes of 12 dopants in Si, Ge, GaAs and diamond by 20% on average, the pressure shifts of 16 levels in Si, Ge, GaAs and InP by 19%, and the traceless dipoles of 6 defects in Si and diamond by 26%, with every clear sign right. Most of those levels' shifts are largely the band's own. No other host was checked, and so no oxide or nitride.", "definitions": "Strain and stress are positive in tension. The conventional cell's a lies along x and its b in the plane of x and y, and tensors are listed as xx, yy, zz, yz, xz and xy. The elastic dipole is minus the formation energy's slope in the strain, with the atoms' chemical potentials fixed. The relaxation volume is that energy's slope in the pressure, where 1 Å³ is 6.24 meV/GPa. It's the crystal's change of volume at a fixed number of sites. An atom's listed neighbours are only its nearest, and may leave out bonds that are over about a tenth longer. A charged defect's values depend on where its electrons go, and have the Fermi level tied to the valence band's top unless they name the conduction band. Where a strain splits either edge, dipoles and slopes take its mean, while the series takes the highest valence state and the lowest conduction one. Under biaxial strain the crystal is a film on the named plane with a free face, and under uniaxial stress a bar along the named direction with free sides, both by linear elasticity. Slopes are for the printed orientation under each equivalent plane or direction. The series takes at each sign the one that lowers the energy most, as if the defect could turn. Each charge is oriented and turned by itself, so the difference of two charges' printed slopes needn't be a level's.", "notes": [], "host_crystal": {"space_group": "Fd-3m", "a_b_c_Å": {"HSE06": [5.439, 5.439, 5.439], "DD-r²SCAN": [5.438, 5.438, 5.438], "r²SCAN": [5.444, 5.444, 5.444]}, "volume_per_atom_Å3": {"HSE06": 20.11, "DD-r²SCAN": 20.1, "r²SCAN": 20.17}, "bulk_modulus_GPa": {"HSE06": 98, "DD-r²SCAN": 99, "r²SCAN": 97}, "elastic_constants_in_HSE06_GPa": {"C11": 169, "C12": 63, "C44": 81}, "band_gap_eV": {"HSE06": 1.14, "DD-r²SCAN": 1.13, "r²SCAN": 0.77}, "gap_under_pressure_meV_per_GPa": {"HSE06": -17.8, "DD-r²SCAN": -17.0, "r²SCAN": -17.7, "G₀W₀": -15.4}, "dipole_to_add_per_unit_charge_for_the_conduction_band_in_HSE06_eV": [-1.7, -1.7, -1.7, 0.0, 0.0, 0.0]}, "states": [{"charge": 0, "net_spin_μB": 1, "structure_in_HSE06": {"point_group_within_0.04_Å": "m", "in_words": "One Li lies between the sites, with 1 Zn at 2.39 Å and 9 Si at 2.50 to 2.83 Å. One Zn has 3 Si at 2.31 to 2.41 Å, 1 Li at 2.39 Å and 1 Si at 2.56 Å, and lies 0.18 Å from a site of Si, which in the perfect crystal has 4 neighbours at a mean 2.35 Å. The largest moments, in μB, are 0.24 on Si and 0.11 on Zn.", "nearest_atoms_Å": ["Li 0.70 -0.70 0.67", "Zn -0.70 0.70 -0.67", "Si -1.98 1.98 -2.10", "Si 0.85 1.93 0.71", "Si -1.93 -0.85 0.71", "Si 2.19 -2.19 -0.67", "Si -0.64 -2.21 2.13", "Si 2.21 0.64 2.13", "Si 0.83 -0.83 -2.04", "Si 0.79 -0.79 3.44", "Si 3.52 -0.78 0.73", "Si 0.78 -3.52 0.73"]}, "Bader_charges_and_volumes_in_HSE06": "Li +0.85 e and 3.1 Å³; Zn +0.05 e and 17.5 Å³", "elastic_dipole_eV": {"HSE06": [5.3, 5.3, 4.7, -2.9, 2.9, 1.6], "DD-r²SCAN": [4.9, 4.9, 4.1, -2.9, 2.9, 1.6], "r²SCAN": [4.7, 4.7, 3.7, -2.9, 2.9, 1.6]}, "relaxation_volume_Å3": {"HSE06": 8.3, "DD-r²SCAN": 7.5, "r²SCAN": 7.2}, "slopes_of_the_formation_energy": {"meV_per_%_of_biaxial_strain": {"(0 0 1)": {"HSE06": -71, "DD-r²SCAN": -67, "r²SCAN": -66}, "(0 1 0), (1 0 0)": {"HSE06": -60, "DD-r²SCAN": -54, "r²SCAN": -50}}, "meV_per_%_of_strain_under_uniaxial_stress": {"[1 1 0]": {"HSE06": -50, "DD-r²SCAN": -49, "r²SCAN": -48}, "[1 -1 0]": {"HSE06": -17, "DD-r²SCAN": -14, "r²SCAN": -14}, "[1 0 -1], [0 1 1]": {"HSE06": 3, "DD-r²SCAN": 5, "r²SCAN": 8}, "[1 0 1], [0 1 -1]": {"HSE06": -59, "DD-r²SCAN": -56, "r²SCAN": -54}}}}, {"charge": -1, "net_spin_μB": 0, "structure_in_HSE06": {"point_group_within_0.04_Å": "3m", "in_words": "One Li lies between the sites, with 1 Zn at 2.33 Å and 6 Si at 2.50 to 2.63 Å. One Zn has 4 Si at 2.30 to 2.41 Å and 1 Li at 2.33 Å, and lies on a site of Si, which in the perfect crystal has 4 neighbours at a mean 2.35 Å.", "nearest_atoms_Å": ["Li 0.67 -0.67 0.67", "Zn -0.67 0.67 -0.67", "Si -2.00 2.00 -2.00", "Si 0.77 1.96 0.77", "Si 0.77 -0.77 -1.95", "Si -1.96 -0.77 0.77", "Si 2.17 -2.17 -0.66", "Si -0.66 -2.17 2.17", "Si 2.17 0.66 2.17"]}, "Bader_charges_and_volumes_in_HSE06": "Li +0.84 e and 3.1 Å³; Zn +0.05 e and 16.9 Å³", "elastic_dipole_eV": {"HSE06": [4.6, 4.6, 4.6, -0.5, 0.5, -0.5], "DD-r²SCAN": [4.2, 4.2, 4.2, -0.4, 0.4, -0.4], "r²SCAN": [4.0, 4.0, 4.0, -0.4, 0.4, -0.4]}, "relaxation_volume_Å3": {"HSE06": 7.5, "DD-r²SCAN": 6.8, "r²SCAN": 6.6}, "relaxation_volume_with_the_Fermi_level_at_the_conduction_band_Å3": {"HSE06": 10.3, "DD-r²SCAN": 9.5, "r²SCAN": 9.4}, "slopes_of_the_formation_energy": {"meV_per_%_of_biaxial_strain": {"(0 0 1), (0 1 0), (1 0 0)": {"HSE06": -57, "DD-r²SCAN": -53, "r²SCAN": -51}}, "meV_per_%_of_strain_under_uniaxial_stress": {"[1 1 0], [1 0 -1], [0 1 1]": {"HSE06": -21, "DD-r²SCAN": -20, "r²SCAN": -19}, "[1 -1 0], [1 0 1], [0 1 -1]": {"HSE06": -33, "DD-r²SCAN": -30, "r²SCAN": -28}}}}], "levels": [{"transition": "(0/-1)", "above_the_valence_band_eV": {"HSE06": 0.25, "DD-r²SCAN": 0.24, "r²SCAN": 0.1}, "growth_of_its_distance_from_the_valence_band_meV_per_GPa": {"HSE06": -5, "DD-r²SCAN": -5, "r²SCAN": -4}, "growth_of_its_distance_from_the_conduction_band_meV_per_GPa": {"HSE06": -12, "DD-r²SCAN": -12, "r²SCAN": -14}}], "agreement_of_the_methods": "Each of the defect's volumes and slopes has 3 methods. Of the 13 that aren't close to zero, they agree on every sign, and their range is a median 12% of the largest size. They agree on the order of the charges' volumes.", "series_in_HSE06": {"hydrostatic_pressure": {"volume_change_%": [-1.5, 0.0, 1.5], "pressure_GPa": [1.52, 0.0, -1.42], "band_gap_eV": [1.109, 1.136, 1.162], "charge_0": {"change_in_formation_energy_meV": [76, 0, -77], "mean_distance_from_Li_to_its_1_nearest_Zn_Å": [2.377, 2.386, 2.394], "mean_distance_from_Zn_to_its_4_nearest_Si_Å": [2.406, 2.422, 2.438]}, "charge_-1": {"change_in_formation_energy_meV": [68, 0, -69], "mean_distance_from_Li_to_its_1_nearest_Zn_Å": [2.323, 2.333, 2.342], "mean_distance_from_Zn_to_its_4_nearest_Si_Å": [2.371, 2.384, 2.397]}, "(0/-1)_above_the_valence_band_eV": [0.24, 0.247, 0.255]}, "biaxial_strain_on_(0 0 1)_unless_another_is_named": {"strain_%": [-2.0, -1.0, 0.0, 1.0, 2.0], "stress_GPa": [-3.92, -1.9, 0.0, 1.8, 3.49], "volume_change_per_unit_strain": 1.26, "band_gap_eV": [0.89, 1.015, 1.136, 0.965, 0.799], "rise_of_the_valence_top_beyond_its_mean_slope_meV": [97, 46, 0, 86, 169], "what_spin–orbit_coupling_would_add_to_that_rise_meV": [0, 0, 0, -14, -16], "charge_0": {"plane": ["(0 1 0)", "(0 1 0)", null, "(0 0 1)", "(0 0 1)"], "change_in_formation_energy_meV": [53, 38, 0, -84, -188], "mean_distance_from_Li_to_its_1_nearest_Zn_Å": [2.374, 2.382, 2.386, 2.397, 2.401], "mean_distance_from_Zn_to_its_4_nearest_Si_Å": [2.392, 2.404, 2.422, 2.432, 2.44]}, "charge_-1": {"change_in_formation_energy_meV": [16, 11, 0, -144, -287], "mean_distance_from_Li_to_its_1_nearest_Zn_Å": [2.32, 2.326, 2.333, 2.339, 2.345], "mean_distance_from_Zn_to_its_4_nearest_Si_Å": [2.362, 2.373, 2.384, 2.396, 2.408]}, "(0/-1)_above_the_valence_band_eV": [0.21, 0.221, 0.247, 0.188, 0.148]}, "uniaxial_stress_along_[1 1 0]_unless_another_is_named": {"strain_%": [-1.0, 0.0, 1.0], "stress_GPa": [-1.76, 0.0, 1.7], "volume_change_per_unit_strain": 0.59, "band_gap_eV": [1.027, 1.136, 1.048], "rise_of_the_valence_top_beyond_its_mean_slope_meV": [74, 0, 40], "what_spin–orbit_coupling_would_add_to_that_rise_meV": [-13, 0, -5], "charge_0": {"direction": ["[1 0 -1]", null, "[1 0 1]"], "change_in_formation_energy_meV": [-24, 0, -58], "mean_distance_from_Li_to_its_1_nearest_Zn_Å": [2.387, 2.386, 2.39], "mean_distance_from_Zn_to_its_4_nearest_Si_Å": [2.411, 2.422, 2.428]}, "charge_-1": {"direction": ["[1 1 0]", null, "[1 -1 0]"], "change_in_formation_energy_meV": [-53, 0, -72], "mean_distance_from_Li_to_its_1_nearest_Zn_Å": [2.332, 2.333, 2.337], "mean_distance_from_Zn_to_its_4_nearest_Si_Å": [2.38, 2.384, 2.39]}, "(0/-1)_above_the_valence_band_eV": [0.218, 0.247, 0.233]}}, "run_times": ["HSE06 relaxation and search for lower states of the perfect supercell, in the DFT code (256 atoms): 30 s on one H200.", "HSE06 relaxation and search for lower states, in the DFT code, 2 runs (257 atoms): 39 to 66 s each on one H100.", "HSE06 relaxations and searches for lower states under strain of the perfect supercell, in the DFT code, 3 runs (256 atoms): 59 to 105 s each on one H100.", "HSE06 relaxations and searches for lower states under strain of the perfect supercell, in the DFT code, 4 runs (256 atoms): 56 to 65 s each on one H200.", "HSE06 relaxations and searches for lower states under strain, in the DFT code, 2 runs (257 atoms): 306 to 313 s each on one H100.", "DD-r²SCAN relaxation and search for lower states of the perfect supercell, in the DFT code (256 atoms): 47 s on one H200.", "DD-r²SCAN relaxation and search for lower states, in the DFT code, 2 runs (257 atoms): 55 to 57 s each on one H100.", "r²SCAN relaxation and search for lower states of the perfect supercell, in the DFT code (256 atoms): 158 s on 16 vCPUs (AMD EPYC).", "r²SCAN relaxation and search for lower states, in the DFT code, 2 runs (257 atoms): 421 to 557 s each on 16 vCPUs (Intel Xeon)."]}